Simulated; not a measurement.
{"formula": "Cs8BeZr6Br20", "space_group": "Fm-3m", "property": "Bader charges", "method": {"name": "r²SCAN+rVV10, with Bader's analysis of the density", "program": "our DFT code", "known_error": "In our tests on over 100 crystals, our DFT code's and VASP's mean charges of an element differed by 0.01 e in the median, and by about 0.3 e at most, in perchlorates, where our DFT code's match a calculation with all the electrons."}, "notes": ["Sites are numbered by element in the order of the structure's list, and are given only where an element's atoms differ by 0.05 e or more.", "A Bader charge is not an oxidation state: in a salt it's usually smaller, and in an alloy it also counts how the atoms share the space.", "Our own script averages the atoms' charges, and gives any maximum of the density on a bond between two like atoms of a non-metal or metalloid to those atoms.", "The remaining notes are on the crystal's structure and ground state.", "The gap of a halide in r²SCAN+rVV10 is typically 25 to 35% too narrow, by our tests."], "values": {"mean_charges_e": {"Cs": 0.85, "Be": -1.4, "Zr": 1.56, "Br": -0.74}, "charges_of_unlike_sites_e": {"Br1": -0.81, "Br2": -0.77, "Br3": -0.71}, "mean_basin_volumes_Å3": {"Cs": 40.3, "Be": 14.9, "Zr": 15.6, "Br": 40.5}}, "structure": {"cell": {"a": 17.112}, "sites": [["Cs", "32f", 0.3607, 0.3607, 0.3607], ["Be", "4a", 0, 0, 0], ["Zr", "24e", 0.1394, 0, 0], ["Br", "8c", 0.25, 0.25, 0.25], ["Br", "24e", 0.307, 0, 0], ["Br", "48h", 0, 0.1592, 0.1592]], "relaxed_in": "r²SCAN+rVV10", "starting_structure": "a guess, made by putting other elements into another crystal's structure, and relaxing or resizing it with learned potentials"}, "ground_state": {"method": "r²SCAN+rVV10", "program": "our DFT code", "energy_above_hull_meV_per_atom": 0, "magnetic_order": "none"}, "run_times": {"this_property": ["Our DFT code, r²SCAN+rVV10 single point with Bader charges (35 atoms, 3×3×3 k-mesh): 30 s on 16 vCPUs (Intel Xeon)."]}}